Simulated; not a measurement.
{"series": "Reactions with NH2 in the gas: abstraction, at a precursor's H", "what_changes": "the precursor, which may be a fragment of one or the product of its earlier exchanges, and may never have been made", "about": "These values are gathered from the members' own records, and the series may have further members that aren't given here. A pair of members is compared in the methods that have both. The methods disagree on it if two put it in opposite orders, each by more than any stated margin, and it's otherwise too close to tell if one is within that margin. Signs are counted likewise. A percentage is null where the mean size is within the margin. Agreement between methods doesn't show that they're right.", "quantities": [{"quantity": "the reaction's enthalpy at 298 K, in kJ/mol", "methods_and_checks": ["Single points in def2-TZVPD in PySCF, on ωB97X-D3(BJ) structures (or in a few cases ωB97X-V's) that the learned potential OrbMol-v2 proposed, with harmonic thermal terms. Each is one reaction of free molecules in the gas, which was listed by rule, and the pair may react faster in another way. Against measurements on small molecules, ωB97M-V missed three of our five marks. Its reaction enthalpies are off by 7 kJ/mol on average (8%) in 27 cases with no transition metal, which passed, and by 20 (24%) in 14 with one, which missed. Its 16 rates of abstraction are off threefold on average, which passed. Its 12 other rates are off twentyfold, and their changes between like cases by 106%, which missed. The worst are its only two of transition metals: Ti(NMe2)4 with NH3 is ten million times too slow, for no known reason, and Fe(CO)4 with H2, which changes spin, 20,000 times too fast. Its 20 activation energies are off by 7 kJ/mol (42%), which missed. In that order CCSD(T), which lacks that Ti case, is off by 6%, 16%, elevenfold, eightfold and 21%. Four more cases have no calculated rate. Nearly all the rates are of silanes and germanes, and none is of Mo, W, Ru, Rh or Ir, nor of an exchange between centres, a silylation, an addition to an oxo or a transfer of O."], "members": [{"member": "AlH(CH3)2 + NH2 → Al(CH3)2 + NH3", "note": "Its own record has doubts.", "ωB97M-V": -83.6, "PW6B95-D3(BJ)": -94.1, "PBE0-D3(BJ)": -98.6, "r²SCAN-D4": -89.1}, {"member": "CoH(PF3)4 + NH2 → Co(PF3)4 + NH3", "note": "Its own record has doubts.", "ωB97M-V": -166.3, "PW6B95-D3(BJ)": -172.6, "PBE0-D3(BJ)": -162.1, "r²SCAN-D4": -132.3}, {"member": "GeH4 + NH2 → GeH3 + NH3", "ωB97M-V": -92.4, "PW6B95-D3(BJ)": -89.4, "PBE0-D3(BJ)": -90.2, "r²SCAN-D4": -83.5}, {"member": "IrH(CO)4 + NH2 → Ir(CO)4 + NH3", "note": "Its own record has doubts.", "ωB97M-V": -134.4, "PW6B95-D3(BJ)": -150.7, "PBE0-D3(BJ)": -143.6, "r²SCAN-D4": -137.1}, {"member": "IrH(PF3)4 + NH2 → Ir(PF3)4 + NH3", "note": "Its own record has doubts.", "ωB97M-V": -95.5, "PW6B95-D3(BJ)": -108.7, "PBE0-D3(BJ)": -99.9, "r²SCAN-D4": -96.2}, {"member": "MoH2(EtCp)2 + NH2 → MoH(EtCp)2 + NH3 (EtCp is ethylcyclopentadienyl, C7H9)", "note": "Its own record has doubts.", "ωB97M-V": -171.4, "PW6B95-D3(BJ)": -166.3, "PBE0-D3(BJ)": -164.1, "r²SCAN-D4": -150.6}, {"member": "MoH2Cp2 + NH2 → MoHCp2 + NH3 (Cp is cyclopentadienyl, C5H5)", "note": "Its own record has doubts.", "ωB97M-V": -170.4, "PW6B95-D3(BJ)": -165.4, "PBE0-D3(BJ)": -163.5, "r²SCAN-D4": -149.7}, {"member": "MoHCp(CO)3 + NH2 → MoCp(CO)3 + NH3 (Cp is cyclopentadienyl, C5H5)", "note": "Its own record has doubts.", "ωB97M-V": -163.0, "PW6B95-D3(BJ)": -162.9, "PBE0-D3(BJ)": -156.7, "r²SCAN-D4": -149.1}, {"member": "NbH3Cp2 + NH2 → NbH2Cp2 + NH3 (Cp is cyclopentadienyl, C5H5)", "note": "Its own record has doubts.", "ωB97M-V": -198.3, "PW6B95-D3(BJ)": -190.8, "PBE0-D3(BJ)": -188.1, "r²SCAN-D4": -176.9}, {"member": "RhH(CO)4 + NH2 → Rh(CO)4 + NH3", "note": "Its own record has doubts.", "ωB97M-V": -159.0, "PW6B95-D3(BJ)": -171.4, "PBE0-D3(BJ)": -164.0, "r²SCAN-D4": -151.5}, {"member": "RhH(PF3)4 + NH2 → Rh(PF3)4 + NH3", "ωB97M-V": -128.6, "PW6B95-D3(BJ)": -135.2, "PBE0-D3(BJ)": -126.0, "r²SCAN-D4": -115.8}, {"member": "RuH2(PF3)4 + NH2 → RuH(PF3)4 + NH3", "note": "Its own record has doubts.", "ωB97M-V": -121.8, "PW6B95-D3(BJ)": -133.1, "PBE0-D3(BJ)": -128.3, "r²SCAN-D4": -117.1}, {"member": "SiH(CH3)3 + NH2 → Si(CH3)3 + NH3", "ωB97M-V": -47.3, "PW6B95-D3(BJ)": -55.4, "PBE0-D3(BJ)": -59.9, "r²SCAN-D4": -53.0}, {"member": "SiH(N(CH3)2)3 + NH2 → Si(N(CH3)2)3 + NH3", "ωB97M-V": -46.1, "PW6B95-D3(BJ)": -57.4, "PBE0-D3(BJ)": -60.2, "r²SCAN-D4": -57.3}, {"member": "SiH2Cl2 + NH2 → SiHCl2 + NH3", "ωB97M-V": -61.2, "PW6B95-D3(BJ)": -68.9, "PBE0-D3(BJ)": -71.3, "r²SCAN-D4": -65.9}, {"member": "SiH2I2 + NH2 → SiHI2 + NH3", "ωB97M-V": -80.3, "PW6B95-D3(BJ)": -90.2, "PBE0-D3(BJ)": -90.6, "r²SCAN-D4": -85.6}, {"member": "SiH3N(CH3)2 + NH2 → SiH2N(CH3)2 + NH3", "ωB97M-V": -72.3, "PW6B95-D3(BJ)": -80.1, "PBE0-D3(BJ)": -82.6, "r²SCAN-D4": -77.4}, {"member": "SiHCl3 + NH2 → SiCl3 + NH3", "ωB97M-V": -58.8, "PW6B95-D3(BJ)": -68.3, "PBE0-D3(BJ)": -69.9, "r²SCAN-D4": -65.2}, {"member": "TaH3Cp2 + NH2 → TaH2Cp2 + NH3 (Cp is cyclopentadienyl, C5H5)", "note": "Its own record has doubts.", "ωB97M-V": -188.1, "PW6B95-D3(BJ)": -181.1, "PBE0-D3(BJ)": -179.5, "r²SCAN-D4": -170.0}, {"member": "WH2Cp2 + NH2 → WHCp2 + NH3 (Cp is cyclopentadienyl, C5H5)", "note": "Its own record has doubts.", "ωB97M-V": -144.3, "PW6B95-D3(BJ)": -139.0, "PBE0-D3(BJ)": -138.6, "r²SCAN-D4": -129.1}], "agreement": {"margin": 4.0, "all methods": {"on_each_member's_sign": {"agree": 20, "disagree": 0}, "on_each_pair's_order": {"agree": 168, "disagree": 9, "too_close_to_tell": 13}}, "PW6B95-D3(BJ) against ωB97M-V": {"on_each_member's_sign": {"agree": 20, "disagree": 0}, "on_each_pair's_order": {"agree": 171, "disagree": 6, "too_close_to_tell": 13}, "mean_difference": -4.89, "mean_absolute_difference_as_percent_of_the_mean_size": 6.9, "mean_absolute_difference_in_changes_between_members_as_percent_of_their_mean_size": 15.0}, "PBE0-D3(BJ) against ωB97M-V": {"on_each_member's_sign": {"agree": 20, "disagree": 0}, "on_each_pair's_order": {"agree": 173, "disagree": 2, "too_close_to_tell": 15}, "mean_difference": -2.73, "mean_absolute_difference_as_percent_of_the_mean_size": 6.8, "mean_absolute_difference_in_changes_between_members_as_percent_of_their_mean_size": 17.2}, "r²SCAN-D4 against ωB97M-V": {"on_each_member's_sign": {"agree": 20, "disagree": 0}, "on_each_pair's_order": {"agree": 172, "disagree": 4, "too_close_to_tell": 14}, "mean_difference": 6.54, "mean_absolute_difference_as_percent_of_the_mean_size": 9.5, "mean_absolute_difference_in_changes_between_members_as_percent_of_their_mean_size": 24.8}}}, {"quantity": "the enthalpy of the fastest path's highest saddle over the free reactants at 298 K, in kJ/mol", "methods_and_checks": ["Single points in def2-TZVPD in PySCF, on ωB97X-D3(BJ) structures (or in a few cases ωB97X-V's) that the learned potential OrbMol-v2 proposed, with harmonic thermal terms. Each is one reaction of free molecules in the gas, which was listed by rule, and the pair may react faster in another way. Against measurements on small molecules, ωB97M-V missed three of our five marks. Its reaction enthalpies are off by 7 kJ/mol on average (8%) in 27 cases with no transition metal, which passed, and by 20 (24%) in 14 with one, which missed. Its 16 rates of abstraction are off threefold on average, which passed. Its 12 other rates are off twentyfold, and their changes between like cases by 106%, which missed. The worst are its only two of transition metals: Ti(NMe2)4 with NH3 is ten million times too slow, for no known reason, and Fe(CO)4 with H2, which changes spin, 20,000 times too fast. Its 20 activation energies are off by 7 kJ/mol (42%), which missed. In that order CCSD(T), which lacks that Ti case, is off by 6%, 16%, elevenfold, eightfold and 21%. Four more cases have no calculated rate. Nearly all the rates are of silanes and germanes, and none is of Mo, W, Ru, Rh or Ir, nor of an exchange between centres, a silylation, an addition to an oxo or a transfer of O."], "members": [{"member": "AlH(CH3)2 + NH2 → Al(CH3)2 + NH3", "note": "Its own record has doubts.", "ωB97M-V": -95.6, "PW6B95-D3(BJ)": -102.8, "PBE0-D3(BJ)": -113.8, "r²SCAN-D4": -116.3}, {"member": "CoH(PF3)4 + NH2 → Co(PF3)4 + NH3", "note": "Its own record has doubts.", "ωB97M-V": -9.2, "PW6B95-D3(BJ)": -12.2, "PBE0-D3(BJ)": -15.8, "r²SCAN-D4": -18.4}, {"member": "GeH4 + NH2 → GeH3 + NH3", "ωB97M-V": 10.0, "PW6B95-D3(BJ)": 2.2, "PBE0-D3(BJ)": -2.5, "r²SCAN-D4": -4.0}, {"member": "IrH(CO)4 + NH2 → Ir(CO)4 + NH3", "note": "Its own record has doubts.", "ωB97M-V": 1.4, "PW6B95-D3(BJ)": -3.6, "PBE0-D3(BJ)": -8.0, "r²SCAN-D4": -10.7}, {"member": "IrH(PF3)4 + NH2 → Ir(PF3)4 + NH3", "note": "Its own record has doubts.", "ωB97M-V": -4.1, "PW6B95-D3(BJ)": -9.4, "PBE0-D3(BJ)": -14.0, "r²SCAN-D4": -16.1}, {"member": "MoH2(EtCp)2 + NH2 → MoH(EtCp)2 + NH3 (EtCp is ethylcyclopentadienyl, C7H9)", "note": "Its own record has doubts.", "ωB97M-V": -10.8, "PW6B95-D3(BJ)": -15.6, "PBE0-D3(BJ)": -15.7, "r²SCAN-D4": -16.6}, {"member": "MoH2Cp2 + NH2 → MoHCp2 + NH3 (Cp is cyclopentadienyl, C5H5)", "note": "Its own record has doubts.", "ωB97M-V": -7.9, "PW6B95-D3(BJ)": -11.6, "PBE0-D3(BJ)": -13.5, "r²SCAN-D4": -14.5}, {"member": "NbH3Cp2 + NH2 → NbH2Cp2 + NH3 (Cp is cyclopentadienyl, C5H5)", "note": "Its own record has doubts.", "ωB97M-V": -10.5, "PW6B95-D3(BJ)": -14.1, "PBE0-D3(BJ)": -15.9, "r²SCAN-D4": -16.6}, {"member": "RhH(CO)4 + NH2 → Rh(CO)4 + NH3", "note": "Its own record has doubts.", "ωB97M-V": -2.1, "PW6B95-D3(BJ)": -4.7, "PBE0-D3(BJ)": -7.7, "r²SCAN-D4": -9.4}, {"member": "SiH(CH3)3 + NH2 → Si(CH3)3 + NH3", "ωB97M-V": 18.6, "PW6B95-D3(BJ)": 8.1, "PBE0-D3(BJ)": 1.2, "r²SCAN-D4": 0.2}, {"member": "SiH(N(CH3)2)3 + NH2 → Si(N(CH3)2)3 + NH3", "ωB97M-V": 15.0, "PW6B95-D3(BJ)": 2.2, "PBE0-D3(BJ)": -4.1, "r²SCAN-D4": -7.3}, {"member": "SiH2Cl2 + NH2 → SiHCl2 + NH3", "ωB97M-V": 15.1, "PW6B95-D3(BJ)": 5.7, "PBE0-D3(BJ)": -1.6, "r²SCAN-D4": -3.2}, {"member": "SiH2I2 + NH2 → SiHI2 + NH3", "ωB97M-V": 9.0, "PW6B95-D3(BJ)": -0.5, "PBE0-D3(BJ)": -7.1, "r²SCAN-D4": -8.8}, {"member": "SiH3N(CH3)2 + NH2 → SiH2N(CH3)2 + NH3", "ωB97M-V": 13.6, "PW6B95-D3(BJ)": 1.8, "PBE0-D3(BJ)": -4.0, "r²SCAN-D4": -7.3}, {"member": "SiHCl3 + NH2 → SiCl3 + NH3", "ωB97M-V": 15.1, "PW6B95-D3(BJ)": 5.2, "PBE0-D3(BJ)": -2.0, "r²SCAN-D4": -3.9}, {"member": "TaH3Cp2 + NH2 → TaH2Cp2 + NH3 (Cp is cyclopentadienyl, C5H5)", "note": "Its own record has doubts.", "ωB97M-V": -10.3, "PW6B95-D3(BJ)": -14.8, "PBE0-D3(BJ)": -16.7, "r²SCAN-D4": -17.5}, {"member": "WH2Cp2 + NH2 → WHCp2 + NH3 (Cp is cyclopentadienyl, C5H5)", "note": "Its own record has doubts.", "ωB97M-V": -6.4, "PW6B95-D3(BJ)": -11.1, "PBE0-D3(BJ)": -13.5, "r²SCAN-D4": -14.8}], "agreement": {"margin": 4.0, "all methods": {"on_each_member's_sign": {"agree": 8, "disagree": 3, "too_close_to_tell": 6}, "on_each_pair's_order": {"agree": 89, "disagree": 0, "too_close_to_tell": 47}}, "PW6B95-D3(BJ) against ωB97M-V": {"on_each_member's_sign": {"agree": 11, "disagree": 0, "too_close_to_tell": 6}, "on_each_pair's_order": {"agree": 100, "disagree": 0, "too_close_to_tell": 36}, "mean_difference": -6.83, "mean_absolute_difference_as_percent_of_the_mean_size": 45.6, "mean_absolute_difference_in_changes_between_members_as_percent_of_their_mean_size": 16.6}, "PBE0-D3(BJ) against ωB97M-V": {"on_each_member's_sign": {"agree": 8, "disagree": 2, "too_close_to_tell": 7}, "on_each_pair's_order": {"agree": 90, "disagree": 0, "too_close_to_tell": 46}, "mean_difference": -11.5, "mean_absolute_difference_as_percent_of_the_mean_size": 76.8, "mean_absolute_difference_in_changes_between_members_as_percent_of_their_mean_size": 27.5}, "r²SCAN-D4 against ωB97M-V": {"on_each_member's_sign": {"agree": 8, "disagree": 3, "too_close_to_tell": 6}, "on_each_pair's_order": {"agree": 90, "disagree": 0, "too_close_to_tell": 46}, "mean_difference": -13.3, "mean_absolute_difference_as_percent_of_the_mean_size": 88.8, "mean_absolute_difference_in_changes_between_members_as_percent_of_their_mean_size": 30.4}}}]}